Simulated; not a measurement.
{"material": "amorphous Si₆₀Mg₄₀ oxide", "family": "silicate, aluminate and oxynitride glasses", "design": {"Al": 0, "Mg": 40, "Sr": 0, "La": 0, "Y": 0, "Sc": 0, "Ta": 0, "Ti": 0, "nitrogen": 0}, "nominal_atomic_percent": {"Si": 23.08, "Mg": 15.38, "O": 61.54}, "method": "One small cell of this glass, which a learned potential quenched from the melt. r²SCAN in the DFT code relaxed the atoms without spin, in a cell whose volume the potential had set, and HSE06 was run on the result. A gap lies between a cell's highest filled and lowest empty levels at Γ, so tail and defect states count. The formation energy is from the elements' crystals and O₂ and N₂ molecules, with no correction. The quench is many orders of magnitude faster than any real melt's, and the glass has no hydrogen or pores, so a deposited film may be denser or lighter. This composition may crystallise or unmix when it is really melted.", "check_against_measurements": "None of these values has been checked against measurements.", "atoms_in_the_cell": {"Mg": 12, "O": 48, "Si": 18}, "shows_crystalline_order": false, "formation_energy_ev_per_atom": -2.92, "r2scan_gap_ev": 4.429, "hse06_gap_ev": 5.54, "relaxation": {"converged": true, "steps": 5, "energy_change_ev": -0.067, "largest_force_left_ev_per_angstrom": 0.029}, "structure_from_the_learned_potential": {"cubic_cell_side_angstrom": 10.113, "positions_angstrom": {"Mg": [[4.902, 5.754, 6.364], [2.098, 4.986, 3.813], [6.779, 2.216, 2.048], [2.041, 7.158, 9.366], [1.621, 9.963, 0.298], [8.895, 10.005, 1.894], [9.116, 2.023, 7.706], [6.724, 4.099, 7.747], [9.781, 6.561, 1.655], [8.944, 1.734, 4.268], [1.294, 4.285, 9.311], [3.397, 2.763, 1.292]], "O": [[9.847, 1.717, 2.53], [7.315, 2.806, 3.884], [8.217, 7.741, 8.992], [3.282, 5.174, 5.45], [7.015, 0.272, 1.46], [5.182, 7.592, 6.412], [1.346, 0.926, 7.52], [5.548, 4.689, 0.77], [1.261, 6.479, 2.925], [0.839, 5.388, 5.49], [7.904, 5.053, 9.105], [7.758, 2.811, 0.542], [8.264, 0.174, 8.114], [4.65, 9.149, 0.844], [9.081, 6.012, 7.118], [4.952, 1.678, 1.28], [2.31, 1.164, 5.071], [6.372, 4.548, 5.836], [8.618, 4.984, 4.629], [5.044, 4.955, 8.241], [1.981, 3.317, 6.762], [6.338, 5.12, 3.222], [2.111, 9.076, 3.502], [9.945, 2.122, 5.871], [6.17, 10.064, 6.525], [8.743, 9.993, 4.015], [8.216, 5.272, 1.36], [3.744, 7.256, 2.473], [7.104, 2.244, 7.532], [2.16, 8.908, 6.115], [6.174, 7.067, 1.409], [5.801, 0.443, 9.125], [4.001, 6.682, 10.042], [2.072, 5.655, 7.935], [6.772, 8.383, 4.48], [1.704, 8.15, 1.057], [9.24, 7.516, 5.031], [9.693, 3.408, 8.883], [4.379, 9.561, 4.753], [3.152, 4.168, 10.047], [2.429, 9.037, 8.818], [8.724, 7.995, 2.485], [0.119, 6.217, 9.67], [9.743, 9.704, 0.084], [0.159, 3.929, 1.041], [1.768, 1.718, 0.822], [0.136, 8.7, 7.762], [2.022, 3.366, 2.741]], "Si": [[5.632, 0.338, 0.642], [7.12, 4.331, 4.433], [8.768, 3.942, 0.121], [4.667, 7.584, 1.176], [9.437, 6.023, 5.558], [1.395, 1.911, 6.2], [0.846, 2.636, 1.84], [5.634, 8.837, 5.565], [2.084, 4.945, 6.506], [8.909, 6.283, 8.701], [2.785, 9.709, 4.839], [6.637, 5.531, 1.679], [1.587, 9.406, 7.525], [6.707, 0.716, 7.82], [9.104, 9.103, 8.862], [8.34, 8.449, 4.005], [2.171, 7.754, 2.538], [4.44, 5.084, 9.714]]}}, "structure_relaxed_by_dft": {"cubic_cell_side_angstrom": 10.113, "positions_angstrom": {"Mg": [[4.902, 5.768, 6.368], [2.111, 4.992, 3.806], [6.81, 2.199, 2.036], [2.054, 7.187, 9.362], [1.616, 9.983, 0.28], [8.882, 9.964, 1.891], [9.125, 2.014, 7.708], [6.707, 4.077, 7.759], [9.749, 6.515, 1.682], [8.939, 1.731, 4.259], [1.297, 4.288, 9.322], [3.398, 2.754, 1.288]], "O": [[9.828, 1.721, 2.509], [7.324, 2.822, 3.876], [8.211, 7.733, 8.989], [3.278, 5.187, 5.451], [7.028, 0.259, 1.443], [5.125, 7.61, 6.409], [1.29, 0.919, 7.495], [5.545, 4.699, 0.787], [1.281, 6.471, 2.893], [0.833, 5.372, 5.489], [7.92, 5.035, 9.113], [7.747, 2.796, 0.507], [8.269, 0.173, 8.138], [4.656, 9.168, 0.841], [9.081, 5.995, 7.131], [4.967, 1.683, 1.273], [2.278, 1.153, 5.053], [6.373, 4.557, 5.848], [8.605, 5.003, 4.623], [5.032, 4.949, 8.253], [2.002, 3.309, 6.743], [6.316, 5.126, 3.242], [2.096, 9.064, 3.512], [9.939, 2.167, 5.854], [6.206, 10.044, 6.514], [8.735, 9.989, 4.017], [8.196, 5.257, 1.387], [3.759, 7.278, 2.487], [7.129, 2.233, 7.515], [2.192, 8.907, 6.12], [6.184, 7.083, 1.435], [5.797, 0.471, 9.114], [4.018, 6.701, 10.046], [2.062, 5.646, 7.935], [6.772, 8.348, 4.488], [1.736, 8.18, 1.052], [9.255, 7.523, 5.044], [9.721, 3.382, 8.895], [4.386, 9.58, 4.743], [3.142, 4.202, 10.083], [2.418, 9.063, 8.804], [8.735, 7.976, 2.511], [0.127, 6.227, 9.674], [9.753, 9.676, 0.08], [0.147, 3.945, 1.056], [1.755, 1.742, 0.806], [0.129, 8.677, 7.747], [2.023, 3.36, 2.742]], "Si": [[5.649, 0.349, 0.631], [7.116, 4.332, 4.44], [8.773, 3.915, 0.114], [4.683, 7.604, 1.186], [9.436, 6.024, 5.562], [1.382, 1.916, 6.182], [0.838, 2.641, 1.842], [5.629, 8.83, 5.562], [2.082, 4.94, 6.502], [8.907, 6.278, 8.71], [2.788, 9.706, 4.834], [6.629, 5.544, 1.702], [1.568, 9.406, 7.51], [6.718, 0.706, 7.814], [9.106, 9.086, 8.854], [8.341, 8.443, 4.022], [2.183, 7.761, 2.53], [4.443, 5.098, 9.733]]}}, "run_times": ["a learned potential's quench at 7 K/ps in LAMMPS, 4 melts to a run, 4 runs (398 to 400 atoms): 2,809 to 3,095 s each on 4 vCPUs (AMD EPYC).", "a learned potential's quench of 6 small cells in LAMMPS (78 atoms): 199 s on 4 vCPUs (AMD EPYC).", "r²SCAN relaxation, 6 runs (78 atoms): 17 to 41 s each on 16 vCPUs (AMD EPYC, Intel Xeon).", "r²SCAN single point, 6 runs (78 atoms): 6 to 7 s each on 16 vCPUs (AMD EPYC).", "HSE06 single point, 6 runs (78 atoms): 12 to 29 s each on 16 vCPUs (AMD EPYC, Intel Xeon)."]}